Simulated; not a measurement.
{"film": "amorphous In–Ga–Zn oxide (In:Ga:Zn = 3:1:1)", "defect": "one added F", "series": "Added F atoms in amorphous In–Ga–Zn oxide (In:Ga:Zn = 3:1:1), from site to site", "method": "Plane-wave PAW DFT in our DFT code, at the one k-point (¼, ¼, ¼) and at the film's own fixed lattice. r²SCAN found the structures, with the middle of a smooth cutoff at 330 eV in the searches and then at 540 eV. HSE06, DD-PBE0 and HISS are single points at those structures, at 510 eV. DD-PBE0 has 1/ε∞ = 0.26 of exact exchange, by the film's calculated ε∞, and HISS is a double range-separated hybrid. An even number of electrons was relaxed without spin, and then tested for a lower magnetic state in r²SCAN, but not in the hybrids. \"HSE06, relaxed\" is no single point, but has each structure converged again in HSE06. At each charge DFT relaxed starting structures about the site. Where a first round of those gave a form of the wanted sort, with an even number of electrons, a learned potential proposed more. The lowest form of that sort was taken, which needn't be the lowest in the cell. Where hops were searched, it then settled, step by step, into any lower minimum that it reaches with its charge kept, either over less than 0.2 eV or, if that minimum is no hop away, by a way no higher than its lowest hop. The film wasn't annealed about it. Only the ion F⁻ was searched, between the film's atoms or in the place of an O that it pushes out. The first starts lay within about 3.5 Å of the chosen O, and were followed wherever they relaxed to. A hop moves the defect by over 1.5 Å, or changes which anions are bonded to each other. It keeps its charge all the way, and in r²SCAN has a barrier back of at least 0.15 eV. Ways on which the charge leaves for a band weren't aimed at, and don't count. A move of under 2.5 Å counts only if the ion both loses a metal and gains one. Changing places with an O was hardly searched. A hop may only cross the void that it's in, and leaving that can take several times as much, so the lowest doesn't show how mobile it is. A hop's barrier is r²SCAN's highest saddle over the start, with no zero-point energy or correction for images. Where it has several, those within 0.1 eV of that one were tested too, and some lower ones, as where its prefactor is large. Its rate adds the waiting time over any of them that lengthens the wait by a quarter or more in some method. An untested one may still be the slowest. A rate is along that one way, and counts no time in any minimum but the start. A hop's end may fall further. A single hop may be undone, so these aren't the activation energies of diffusion. Climbing-image nudged elastic bands (NEBs) ran towards the likeliest neighbouring minima. A saddle was sought at each hump, and any that converged was relaxed down both sides, until saddles, or NEBs with no hump, joined the two ends, or a few rounds had run. The lowest hops found are given, with each sort of end in turn. Rates are from harmonic transition-state theory with quantum modes and no thermal expansion, times Skodje and Truhlar's tunnelling factor for a parabolic barrier. A prefactor is one saddle's rate divided by exp(−barrier/kT), so it includes the zero-point energy, which the barrier leaves out. Every method's rate has r²SCAN's prefactor, in which any other mode within 15 cm⁻¹ of zero counts as 15. The modes are the whole cell's, at the lower cutoff. Structures and charges are r²SCAN's. A way that was still unjoined after a few rounds of NEBs was dropped, unless those put it under every joined hop, in which case more were run. In, Ga and Zn count as bonded to O, F or N within 2.65, 2.35 and 2.5 Å, and to Cl within 0.35 more. Two anions are bonded within 2.1 Å, or 2.3 with Cl. A metal's count of O leaves out an added O₂. Its bond to O is broken or made if it passes that length by 0.15 Å on both sides.", "film's_making": "The film is modelled by 8 cubic, periodic and stoichiometric cells of 168 atoms, with no surface and no hydrogen of their own. A learned potential cooled each from a melt, at 10 K/ps from 1,900 to 700 K, at no pressure. r²SCAN relaxed the cells to zero pressure, though a cube keeps a shear stress of about 1 GPa, and aged them: it put a vacancy (neutral, and +2) or a proton at each O, or a hydride beside each metal atom, relaxed, undid that and relaxed again, and kept any form that was over 0.04 eV lower with no O–O or metal–metal bond. A wider search can still find lower ones. A sputtered or ALD film isn't made so, and its structure may differ.", "known_errors": "At 14 sites of seven such defects in two compositions, r²SCAN's search was repeated with about twice the starts and paths. Two, of F and Cl in an O's place, found lower starts and hadn't ended. Of the others' 14 lowest barriers, eight stayed within 0.05 eV, and six fell, by 3 to 23%, so a lower hop is often missed. Converged again in cells four times as large, in r²SCAN at the lower cutoff, 13 barriers moved by 0.06 eV (root mean square; 4% of their mean), and one of them by about 20%. Another, which moves 26 atoms, didn't converge there. At the same structures, 94 r²SCAN barriers, none of them O₂'s, differed in VASP by 0.05 eV (root mean square; 4% of their mean), and the oxide ion's by 9%. Against the RPA at the same structures, 131 barriers of F, Cl, N₂ and the oxide ion differed by 8% in r²SCAN, 4% in HSE06, 5% in DD-PBE0 and 14% in HISS (root mean squares, over their mean of 1.3 eV). These defects' prefactors weren't tested, and nor was the harmonic approximation.", "lab_check": "We know of no measured barrier or rate that is surely this defect's, so these values are unchecked.", "cell": {"atoms": "In42 Ga14 Zn14 O98", "side_Å": 13.01, "film's_density_g/cm³": 6.27}, "site": "cell 4, site 160, an O that was chosen at random, apart from its cell's others", "charges": [{"charge": "−1", "start": {"it_is": "a fluoride ion", "its_anions": [{"atom": "F", "its_metals_(and_how_many_O_each_has)": "In at 2.20 Å (5 O), In at 2.25 Å (4 O), Zn at 2.26 Å (5 O)", "Bader_charge_e": -0.81}]}, "search": "21 relaxations at neighbouring places, 36 NEBs and 28 saddles, some of which may be the same", "hops": [{"hop": "F moves to another place", "its_move_Å": 1.59, "its_metals": {"kept": "In", "lost": "InZn", "gained": "In"}, "saddles_on_the_way": 1, "film's_change": {"furthest_move": "O by 2.39 Å", "move_over_0.5_Å": "8 O and 1 F", "bonds_broken": "2 In–O, 2 Ga–O and 2 Zn–O", "bonds_made": "4 In–O, 2 Ga–O and 2 Zn–O"}, "saddle": {"its_unstable_mode_moves_most": "O", "its_anions": [{"atom": "F", "its_metals_(and_how_many_O_each_has)": "In at 2.21 Å (5 O), In at 2.26 Å (5 O), Zn at 2.29 Å (4 O)", "Bader_charge_e": -0.81}], "moving_O's_metals": "In at 1.98 Å (4 O), In at 2.12 Å (6 O), In at 2.12 Å (6 O)", "atoms_within_3.5_Å_of_the_moving_O_xyz": "O 0.00 0.00 0.00; In 1.82 0.55 -0.53; In -0.53 -2.05 0.07; In -2.00 0.70 0.08; O -1.80 -0.79 1.59; O 1.45 -2.15 -0.76; O -2.04 -0.91 -1.53; O -1.16 1.67 -2.01; Ga -0.91 -0.07 -2.72; Zn -0.52 -0.23 2.88; O 1.38 2.61 -0.25; O -1.17 2.64 0.90; O 1.01 1.00 3.04; In 0.86 2.78 1.89", "imaginary_wavenumber_cm⁻¹": 120}, "end": {"it_is": "a fluoride ion", "its_anions": [{"atom": "F", "its_metals_(and_how_many_O_each_has)": "In at 2.16 Å (5 O), In at 2.21 Å (5 O)", "Bader_charge_e": -0.8}]}, "end_over_the_start_eV": {"r²SCAN": 0.54, "HSE06": 0.53, "DD-PBE0": 0.54, "HISS": 0.54, "HSE06, relaxed": 0.52}, "barrier_eV": {"r²SCAN": 0.83, "HSE06": 0.85, "DD-PBE0": 0.85, "HISS": 0.84, "HSE06, relaxed": 0.85}, "barrier's_range_across_methods": {"eV": 0.03, "percent_of_their_mean": 3}, "zero-point_change_eV": -0.03, "rates": {"100 °C": {"prefactor_THz": 77.0, "log10_of_the_rate_per_second": {"r²SCAN": 2.7, "HSE06": 2.4, "DD-PBE0": 2.4, "HISS": 2.5, "HSE06, relaxed": 2.4}, "range_in_decades": 0.3}, "250 °C": {"prefactor_THz": 76.0, "log10_of_the_rate_per_second": {"r²SCAN": 5.9, "HSE06": 5.7, "DD-PBE0": 5.7, "HISS": 5.8, "HSE06, relaxed": 5.7}, "range_in_decades": 0.2}, "400 °C": {"prefactor_THz": 76.0, "log10_of_the_rate_per_second": {"r²SCAN": 7.7, "HSE06": 7.5, "DD-PBE0": 7.5, "HISS": 7.6, "HSE06, relaxed": 7.5}, "range_in_decades": 0.2}}}, {"hop": "F moves to another place", "its_move_Å": 2.5, "its_metals": {"kept": "InZn", "lost": "In", "gained": "In"}, "saddles_on_the_way": 2, "film's_change": {"furthest_move": "F by 2.50 Å", "move_over_0.5_Å": "1 F, 6 O, 1 Ga and 1 Zn", "bonds_broken": "3 In–O and 4 Zn–O", "bonds_made": "3 In–O and 2 Zn–O"}, "saddle": {"its_unstable_mode_moves_most": "F", "its_anions": [{"atom": "F", "its_metals_(and_how_many_O_each_has)": "Zn at 2.00 Å (4 O), In at 2.05 Å (5 O)", "Bader_charge_e": -0.8}], "atoms_within_3.5_Å_of_the_moving_F_xyz": "F 0.00 0.00 0.00; Zn -0.97 -1.74 -0.16; In 1.18 1.65 0.25; O 0.81 -2.39 0.44; O -2.19 -0.52 -1.28; O -0.75 2.58 0.13; O 2.57 0.43 1.33; In 2.60 -1.35 0.18; O 2.72 0.42 -1.19; In -1.15 0.02 -3.03; In -2.52 2.04 -0.87; O 1.57 2.58 -1.66", "imaginary_wavenumber_cm⁻¹": 105}, "end": {"it_is": "a fluoride ion", "its_anions": [{"atom": "F", "its_metals_(and_how_many_O_each_has)": "Zn at 2.18 Å (4 O), In at 2.19 Å (5 O), In at 2.31 Å (5 O)", "Bader_charge_e": -0.81}]}, "end_over_the_start_eV": {"r²SCAN": 1.01, "HSE06": 1.04, "DD-PBE0": 1.04, "HISS": 1.1, "HSE06, relaxed": 1.03}, "barrier_eV": {"r²SCAN": 1.31, "HSE06": 1.33, "DD-PBE0": 1.34, "HISS": 1.44, "HSE06, relaxed": 1.32}, "barrier's_range_across_methods": {"eV": 0.13, "percent_of_their_mean": 10}, "zero-point_change_eV": -0.02, "rates": {"100 °C": {"prefactor_THz": 21.0, "log10_of_the_rate_per_second": {"r²SCAN": -4.4, "HSE06": -4.7, "DD-PBE0": -4.8, "HISS": -6.1, "HSE06, relaxed": -4.6}, "range_in_decades": 1.7}, "250 °C": {"prefactor_THz": 20.0, "log10_of_the_rate_per_second": {"r²SCAN": 0.7, "HSE06": 0.5, "DD-PBE0": 0.4, "HISS": -0.6, "HSE06, relaxed": 0.5}, "range_in_decades": 1.2}, "400 °C": {"prefactor_THz": 19.0, "log10_of_the_rate_per_second": {"r²SCAN": 3.5, "HSE06": 3.3, "DD-PBE0": 3.2, "HISS": 2.5, "HSE06, relaxed": 3.4}, "range_in_decades": 1.0}}}], "barriers_of_the_other_hops_that_were_found,_in_r²SCAN_at_the_lower_cutoff_eV": [2.15]}], "note_on_the_runs": "A run of rough relaxations has up to four, with the time of all and the steps of the longest.", "run_times": ["rough r²SCAN relaxations of a search, in our DFT code, 6 runs (169 atoms): 395 to 1,558 s each on 4 vCPUs (Intel Xeon).", "rough r²SCAN bands, with their saddles and descents, in our DFT code, 36 runs (169 atoms): 184 to 5,412 s each on 4 vCPUs (AMD EPYC, Intel Xeon).", "r²SCAN saddle search and single point, in our DFT code, 2 runs (169 atoms): 307 to 318 s each on 8 vCPUs (Intel Xeon).", "single points in HSE06, DD-PBE0, HISS, with the search for lower states, in our DFT code, 4 runs (169 atoms): 44 to 95 s each on one H100.", "HSE06 saddle search and single point, in our DFT code, 2 runs (169 atoms): 35 to 36 s each on one H100.", "r²SCAN relaxation and single point, in our DFT code, 2 runs (169 atoms): 254 to 299 s each on 8 vCPUs (AMD EPYC, Intel Xeon).", "HSE06 relaxation and single point, in our DFT code, 2 runs (169 atoms): 31 to 32 s each on one H100.", "the whole cell's rough r²SCAN force constants, by finite differences, in our DFT code, 4 runs (169 atoms): 203 to 248 s each on one H100.", "single points in r²SCAN, HSE06, DD-PBE0, HISS, with the search for lower states, in our DFT code, 2 runs (169 atoms): 44 to 82 s each on one H100."]}